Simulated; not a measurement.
{"property": "segregation of a dopant, solute or vacancy to a planar fault", "host": "Os", "host_structure": "hcp", "fault": "I2 stacking fault on (0 0 0 1)", "guest": "a vacancy of Os", "series": ["Guests on sites of Os at the I2 stacking fault on (0 0 0 1) in hcp Os"], "definition": "A segregation energy is that of the cell with the guest at a site, less that with it at the reference, 11.9 Å from the fault's middle. A negative one means that the fault binds the guest.", "method": "r²SCAN, with plane waves and PAW, in a fixed periodic cell of 144 sites, in which the faults lie 26 Å apart and the guest 9.5 Å from its images. The learned potential PET-MAD, which knows no charge, relaxed 15 starts, with the guest or its neighbours pushed off each site. r²SCAN relaxed every atom, from each ideal site, keeping each start's symmetry. The plane waves faded out smoothly about a cutoff of 540 eV, with Gaussian smearing of 0.2 eV, and energies are taken to zero width. It was relaxed on 4×4×1 k-points, and its energy is on 7×7×2. The DFT code's search for lower electronic states ran on each final structure, on the coarser mesh, and included magnetic ones. PBEsol and RPBE repeated the main sites as single points on r²SCAN's structures, at 330 and 330 eV. The structures were scaled by 0.997 for PBEsol and 1.010 for RPBE, which brings the pure host to that functional's own volume. There is no spin–orbit coupling, and no vibration or temperature. Neighbours are listed out to 3.26 Å, or to 1.22 times the nearest one's distance if that is more.", "known_errors": "These segregation energies haven't been checked against measurements. Wider or longer cells, or denser k-meshes, moved the energies of ten substitutional solutes in nonmagnetic elemental metals by 0.005 eV (5%) on average, and at most by 0.02. Larger cells weren't tried in compounds. A search with three times the starts and no symmetry changed one of 13 cases drawn at random, none of them an interstitial, by over 0.01 eV. That was Ni in TiN, by 0.06, which can leave its site in several directions. A metal's expansion is an estimate, corrected by the finer mesh's stress and a guessed stiffness, and can differ by 0.05 Å from its relaxed structure's.", "doubts": ["Some of these results are doubtful; see the notes after them."], "segregation_energy_on_the_site_nearest_the_fault's_middle_eV": {"r2SCAN": -0.325, "PBEsol": -0.301, "RPBE": -0.302}, "agreement": "The methods agree on the sign. They span 0.024, or 8% of their mean size.", "sites": [{"height_ang": -1.13, "segregation_energy_eV": {"r2SCAN": -0.325, "PBEsol": -0.301, "RPBE": -0.302}, "r2SCAN": {"without_the_guest": {"stacking": "cubic", "neighbours_ang": "3 Os at 2.678, 6 Os at 2.738, 3 Os at 2.753", "bader_charge_e": -0.02}, "neighbours_ang": "3 Os at 2.647, 2 Os at 2.762, 7 Os at 2.770", "segregation_on_the_coarser_mesh_eV": -0.407}}, {"height_ang": -3.29, "segregation_energy_eV": {"r2SCAN": -0.054, "PBEsol": -0.05, "RPBE": -0.052}, "r2SCAN": {"without_the_guest": {"stacking": "hexagonal", "neighbours_ang": "3 Os at 2.661, 3 Os at 2.678, 6 Os at 2.738", "bader_charge_e": 0.02}, "neighbours_ang": "3 Os at 2.647, 3 Os at 2.709, 6 Os at 2.716", "segregation_on_the_coarser_mesh_eV": -0.086}}, {"height_ang": -5.43, "segregation_energy_eV": {"r2SCAN": 0.007}, "r2SCAN": {"without_the_guest": {"stacking": "hexagonal", "neighbours_ang": "3 Os at 2.661, 3 Os at 2.684, 6 Os at 2.738", "bader_charge_e": 0.0}, "neighbours_ang": "3 Os at 2.632, 3 Os at 2.667, 6 Os at 2.724", "segregation_on_the_coarser_mesh_eV": -0.034}}, {"height_ang": -9.76, "segregation_energy_eV": {"r2SCAN": -0.054}, "r2SCAN": {"without_the_guest": {"stacking": "hexagonal", "neighbours_ang": "6 Os at 2.675, 6 Os at 2.738", "bader_charge_e": 0.0}, "neighbours_ang": "3 Os at 2.658, 3 Os at 2.663, 6 Os at 2.722", "segregation_on_the_coarser_mesh_eV": -0.054}}, {"height_ang": -11.91, "role": "the reference", "stands_at_eV": 0.0, "r2SCAN": {"without_the_guest": {"stacking": "hexagonal", "neighbours_ang": "3 Os at 2.673, 3 Os at 2.678, 6 Os at 2.738", "bader_charge_e": 0.0}, "neighbours_ang": "3 Os at 2.655, 3 Os at 2.660, 6 Os at 2.724"}}], "relaxation_volume_at_the_reference_from_the_cell's_pressure_r2SCAN_ang3": -4.0, "clean_fault_r2SCAN": {"energy_mJ_per_m2": 810, "expansion_along_the_normal_ang": 0.08, "volume_for_each_site_ang3": 14.06}, "perfect_crystal_r2SCAN": {"space_group": "P6_3/mmc (194)", "unstrained_cell_to_which_the_indices_refer": {"a_ang": 2.738, "b_ang": 2.738, "c_ang": 4.318, "alpha": 90.0, "beta": 90.0, "gamma": 120.0}, "bulk_modulus_at_fixed_shape_and_sites_GPa": 427}, "structures_r2SCAN": {"about": "The atoms are those nearest the guest, in Å from it, with z along the fault's normal.", "cell_ang": [[8.214, -4.743, 0.0], [0.0, 9.485, 0.0], [-1.369, -0.79, 25.987]], "at_a_height_of_-1.13_ang": ["Os 0.001 1.552 -2.144", "Os 1.344 -0.775 -2.144", "Os -1.343 -0.776 -2.146", "Os 1.363 2.402 0.004", "Os 2.762 -0.021 0.004", "Os 0.003 -1.611 2.252", "Os 1.399 -2.390 0.004", "Os -1.394 0.808 2.252", "Os -1.370 2.406 0.004", "Os 1.400 0.808 2.251", "Os -1.403 -2.392 0.004", "Os -2.773 -0.019 0.004", "Os 0.000 -3.140 -2.144", "Os -2.719 1.570 -2.144", "Os 2.721 1.571 -2.145", "Os -2.704 -1.561 2.230", "Os 2.713 -1.563 2.228", "Os 0.003 3.130 2.228", "Os -0.001 0.000 -4.299", "Os 0.000 1.574 4.406", "Os 1.363 -0.788 4.406", "Os -1.364 -0.787 4.407", "Os -1.369 3.959 -2.165", "Os 2.744 -3.165 -2.165", "Os 4.115 -0.792 -2.165", "Os 1.372 3.960 -2.165", "Os -0.007 4.736 -0.002", "Os 4.098 -2.374 -0.002", "Os -1.349 -3.940 2.256", "Os -4.087 0.802 2.256"], "at_the_reference": ["Os 1.340 0.773 2.157", "Os -0.002 -1.549 2.158", "Os -1.342 0.773 2.158", "Os -0.001 -1.547 -2.163", "Os -1.340 0.773 -2.163", "Os 1.342 0.775 -2.163", "Os 1.363 2.357 -0.001", "Os 2.723 0.001 -0.001", "Os -1.361 -2.360 0.000", "Os -2.724 0.001 0.000", "Os 1.361 -2.361 0.000", "Os -1.364 2.359 0.000", "Os 2.724 -1.574 2.138", "Os 0.000 3.146 2.138", "Os -2.725 -1.574 2.138", "Os -2.724 -1.573 -2.144", "Os 2.724 -1.573 -2.144", "Os 0.000 3.146 -2.144", "Os -0.001 -0.001 4.306", "Os 0.002 0.001 -4.310", "Os 1.368 -3.958 2.153", "Os -2.744 3.163 2.153", "Os -1.370 -3.958 2.153", "Os -4.113 0.792 2.153", "Os 1.370 -3.957 -2.158", "Os -2.742 3.165 -2.158", "Os 2.743 3.165 -2.158", "Os 4.113 0.792 -2.158", "Os 0.000 -4.742 0.000", "Os -4.107 2.371 0.000"]}, "notes_on_the_results": {"doubts": ["The two farthest sites differ by 0.054 eV, or 17% of the largest energy near the fault, so the reference is that uncertain."]}, "run_times": ["r²SCAN relaxation of the perfect crystal, in the DFT code (2 atoms): 24 s on 8 vCPUs (AMD EPYC).", "r²SCAN relaxation of a fault, with single points of it and of the perfect crystal, in the DFT code (12 atoms): 602 s on 16 vCPUs (AMD EPYC 9755).", "a search of a guest's sites and forms on the learned potential PET-MAD (144 atoms): 67 s on 16 vCPUs (AMD EPYC).", "r²SCAN runs of the wide cell without a guest, in the DFT code, 2 runs (144 atoms): 214 to 1,464 s each on 16 vCPUs (AMD EPYC 9755, Intel Xeon).", "r²SCAN relaxation and single point of a guest at one site, in the DFT code, 5 runs (143 atoms): 4,239 to 9,528 s each on 16 vCPUs (AMD EPYC, Intel Xeon).", "PBEsol search for the perfect crystal's volume, in the DFT code (2 atoms): 12 s on 8 vCPUs (AMD EPYC).", "PBEsol single points on r²SCAN's structures, in the DFT code, 3 runs (143 atoms): 1,472 to 2,738 s each on 16 vCPUs (Intel Xeon).", "RPBE search for the perfect crystal's volume, in the DFT code (2 atoms): 15 s on 8 vCPUs (AMD EPYC).", "RPBE single points on r²SCAN's structures, in the DFT code, 3 runs (143 atoms): 2,312 to 3,300 s each on 16 vCPUs (Intel Xeon)."]}